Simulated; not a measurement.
{"material": "P6₃/mcm Nb₅N₆(10-10) on F-43m ZnS(100)", "family": "metals on semiconductors and insulators", "design": {"substrate": "ZnS", "film": "Nb5N6", "fit": 1}, "method": "One abrupt interface between two stoichiometric slabs in vacuum, at 0 K, with the film strained to the substrate. Indices are on the axes of each space group's standard setting. Each crystal was relaxed beforehand in r²SCAN+rVV10 in VASP. The learned potential PET-MAD ranked its faces and endings, and with D3 chose the arrangement, and but for magnetic metals and some other magnets set the film's thinning and inner displacements and each slab's far face, which DFT holds as they are. r²SCAN+rVV10 in our DFT code (PAW, 480 eV, dipole correction) relaxed up to 6 Å on each side of the interface, and the same atoms of each slab alone, for up to three pairs of endings. The values are those of the pair with the highest work of separation less the cost of its two cuts, which is the potential's less what the bare slabs gain in DFT. Band edges are those of the unstrained bulk crystals in HSE06, plus any spin–orbit shift from r²SCAN in VASP, lined up by the atoms' potentials in each slab's middle, and followed to the interface along any field there.", "check_against_measurements": {"summary": "The barriers were compared with published measurements on 249 pairs, whatever face was measured and with a pair's two barriers related by its measured gap, and were 0.45 eV off for electrons and 0.53 for holes (root mean square), with the largest misses on wide gaps. Their differences between two substrates under one metal beat predicting none, though for electrons only narrowly without the gaps of over 5 eV, but those between two metals on one substrate didn't: they were 0.44 eV off against 0.38, though 70% of those measured at 0.2 eV or more had the right sign. The works were compared with those of 62 pairs, mostly from liquid drops on ceramics or glass and then raised by 28% (the median by which the solid metals' calculated surface energies exceed their liquids' measured surface tensions), and were 0.76 J/m² too high on average, most of all on nitrides, SiC and diamond, and their differences were worse than predicting none (1.04 against 0.54 J/m²). The dipole is unchecked. Where two metals' barriers were calculated to differ by 0.65 eV or more, the measured difference was typically a third of that, so a ranking of metals is the calculation's, and may not hold in real contacts. The 25 electron barriers that were calculated at 0.6 eV or less, with 1.5 eV or more for holes, were 0.5 eV too low on average. About a fifth of the library was added after this comparison: most of its magnets, ordered alloys and semimetals, every crystal of over 24 atoms, and those with Pr, Nd or a noble gas. Eleven electron barriers with those metals, seven of them Cr's, were then 0.77 eV off, or 0.43 without Cr on BN, which was 2.2 eV too low. Three more were stopped unfinished.", "properties": {"electron barrier": {"bar": "missed, with an error in a change of substrate of 0.63 eV, against a bar of 0.40 and 1.31 for predicting no change", "least_change_taken_as_resolved": "0.65 eV"}, "hole barrier": {"bar": "missed, with an error in a change of substrate of 0.80 eV, against a bar of 0.40 and 1.71 for predicting no change", "least_change_taken_as_resolved": "0.8 eV"}}, "failed": {"a barrier's change between two metals on one substrate": "an error of 0.44 eV, against a bar of 0.40 and 0.38 for predicting no change", "work of separation": "an error in a change of 1.04 J/m², against a bar of 0.45 and 0.54 for predicting no change"}}, "known_limit": "Against measurements of liquid metals on crystals with a gap, this method's works of separation did worse than predicting no change. They are those of ideal, clean faces, and can be many times the measured ones, above all on diamond, SiC and nitrides. Our DFT code often warns that a k-mesh, which is shifted off Γ, lacks the crystal's symmetry. For 107 bulk crystals with that warning, the HSE06 gaps were within 0.1 eV of VASP's. Its effect on the slabs is untested.", "warnings": ["Nothing tests how far the two crystals would react in time, or whether this interface could be grown. Other faces, endings or oxygen contents can give very different values."], "caution": "Some of these results are doubtful; see the notes after them.", "substrate": {"formula": "ZnS", "space_group": "F-43m", "lattice_lengths_A": [5.37, 5.37, 5.37], "face": "(100)", "cells_in_the_ending": 2, "outer_planes_before_relaxing": "Zn, S₂ at 1.3 Å, Zn₂ at 2.7 Å", "on_the_relaxed_bare_face": "each element's outermost atom lies at a depth of 0.0 Å for Zn and 0.2 Å for S", "hse06_gap_eV": 3.4, "r2scan_rvv10_gap_without_spin_orbit_coupling_eV": 2.7, "spin_orbit_coupling_included": true, "bare_ionisation_energy_eV": 6.3, "bare_electron_affinity_eV": 2.89}, "film": {"formula": "Nb5N6", "space_group": "P6_3/mcm", "lattice_lengths_A": [5.2, 5.2, 10.387], "face": "(10-10)", "cells_in_the_ending": 1, "outer_planes_before_relaxing": "Nb₄N₄, Nb₄N₄ at 1.5 Å", "on_the_relaxed_bare_face": "each element's outermost atom lies at a depth of 0.0 Å for N and 0.1 Å for Nb", "note": "The lattice lengths are the unstrained crystal's, and the bare levels the strained film's.", "bare_work_function_eV": 3.5}, "fit": "1 cell of Nb₅N₆(10-10) on 4 of ZnS(100), with [1-210] along [001], in 57.7 Å² and 122 atoms; the film is strained by +3.4% and +3.3% in the plane and −1.8% along its normal", "values": {"electron_barrier_eV": 1.19, "hole_barrier_eV": 2.22, "work_of_separation_J_per_m2": 1.85, "shortest_distance_across_A": 2.22, "interface_dipole_eV": -0.58}, "standard_errors": {"work_of_separation_J_per_m2": 0.13, "electron_barrier_eV": 0.14, "hole_barrier_eV": 0.14, "interface_dipole_eV": 1.03, "shortest_distance_across_A": 0.11}, "definitions": {"electron_barrier_eV": "The substrate's conduction edge less the Fermi level.", "hole_barrier_eV": "The Fermi level less the substrate's valence edge.", "work_of_separation_J_per_m2": "The energy to part the interface into two relaxed slabs, with the film still strained.", "shortest_distance_across_A": "The shortest distance between an atom of the substrate and one of the film.", "interface_dipole_eV": "How far joining raises the film's levels against the substrate's, from where a common vacuum level puts them.", "standard_errors": "Rough allowances for tied endings, a field in a slab, charge in r²SCAN's bands or a semimetal's gap on the k-mesh. They aren't statistical, and leave out the method's own error."}, "search": ["the learned potential PET-MAD, with D3's dispersion, relaxed 48 placings of 6 pairs of endings, and has a work of separation of 1.89 J/m² for this one", "ZnS(100) is made neutral by a partly filled outer plane, and ends, before relaxing and in 2 cells of its face, in Zn, S₂ at 1.3 Å, Zn₂ at 2.7 Å", "Nb₅N₆ ends, before relaxing and in one cell of its face, in Nb₄N₄, Nb₄N₄ at 1.5 Å"], "other_endings": ["in the same DFT with ZnS ending in S, Zn₂ at 1.3 Å, S₂ at 2.7 Å, which ranks 0.03 J/m² behind: electron barrier 1.46 eV, hole barrier 1.95 eV, dipole −2.64 eV and work of separation 2.11 J/m², with a bare ionisation energy of 8.08 eV for ZnS and Nb–S nearest across (its joined cell's furthest atom, of S, moved 1.75 Å; less sure, for a rearranged joined cell)", "in the same DFT with ZnS ending in S, Zn₂ at 1.3 Å, S₂ at 2.7 Å and Nb₅N₆ ending in NbN₂, Nb₄N₄ at 1.5 Å, Nb₄N₄ at 3.0 Å (the cut goes through a plane of Nb₂N₄, and leaves it partly filled, with NbN₂), which ranks 0.20 J/m² behind: electron barrier 0.64 eV, hole barrier 2.76 eV, dipole −1.41 eV and work of separation 1.82 J/m², with a bare ionisation energy of 8.08 eV for ZnS, a bare work function of 3.91 eV for Nb₅N₆ and N–Zn nearest across (its joined cell's furthest atom, of S, moved 1.39 Å; less sure, for a rearranged joined cell)", "another pair of endings ties with the first, in this ranking or in the potential's alone, so its values could have come first"], "bonding": "shortest distance across 2.22 Å (N–Zn, the film's atom first); contacts within 1.17 times their covalent radii and 0.7 Å of both atoms' shortest: N–Zn 1.7 per nm² at 2.22 Å, Nb–S 6.9 per nm² at 2.59–2.73 Å, Nb–Zn 5.2 per nm² at 2.61–2.77 Å", "structure": {"cell_A": [[3.798, 3.798, 0.0], [-7.595, 7.595, 0.0], [0.0, 0.0, 44.8]], "symbols": "Zn S S Zn Zn S S Zn Zn S S Zn Zn S S Zn Zn S S Zn Zn S S Zn Zn S S Zn Zn S S Zn Zn S S Zn Zn S S Zn Zn S S Zn Zn S S Zn Zn S S Zn Zn S S Zn Nb Nb N N N N Nb Nb Nb Nb N N N N N N N N Nb Nb Nb Nb Nb Nb N N N N Nb Nb Nb Nb N N N N N N N N Nb Nb Nb Nb Nb Nb N N N N Nb Nb Nb Nb N N N N N N N N Nb Nb Nb Nb", "substrate_atoms": 56, "positions_from_the_learned_potential_A": [[1.89, 1.9, 7.14], [-0.21, 1.9, 7.34], [0.2, 5.7, 7.33], [3.8, 3.8, 8.72], [-0.0, 3.8, 8.72], [1.9, 3.78, 10.08], [-1.9, 3.82, 10.08], [1.9, 1.9, 11.44], [-1.9, 1.9, 11.42], [-0.0, 1.9, 12.76], [0.0, 5.7, 12.76], [-3.8, 3.8, 14.1], [0.0, 3.8, 14.1], [1.9, 3.8, 15.44], [-1.9, 3.8, 15.44], [1.9, 1.9, 16.79], [-1.9, 1.9, 16.79], [0.0, 1.9, 18.13], [0.0, 5.7, 18.13], [-3.77, 3.79, 19.47], [-0.01, 3.8, 19.46], [1.9, 3.81, 20.79], [-1.87, 3.75, 20.85], [-1.88, 5.7, 22.1], [1.91, 5.62, 22.21], [0.02, 1.91, 23.6], [-0.02, 5.74, 23.49], [-1.05, 3.9, 24.57], [-1.9, 5.7, 7.14], [-4.01, 5.7, 7.34], [-3.59, 9.5, 7.33], [-0.0, 7.6, 8.72], [-3.8, 7.6, 8.72], [-1.9, 7.58, 10.08], [-5.7, 7.61, 10.08], [-1.9, 5.7, 11.44], [-5.7, 5.7, 11.42], [-3.8, 5.7, 12.76], [-3.8, 9.49, 12.76], [-7.6, 7.6, 14.1], [-3.8, 7.6, 14.1], [-1.9, 7.6, 15.44], [-5.7, 7.6, 15.44], [-1.9, 5.7, 16.79], [-5.7, 5.7, 16.79], [-3.8, 5.7, 18.13], [-3.8, 9.49, 18.13], [-7.58, 7.59, 19.47], [-3.82, 7.6, 19.46], [-1.91, 7.59, 20.79], [-5.69, 7.61, 20.85], [1.83, 1.96, 22.16], [-1.9, 9.48, 22.13], [-3.78, 5.43, 23.47], [-3.82, 9.69, 23.43], [-3.91, 7.54, 24.08], [0.65, 6.36, 37.64], [-4.12, 9.18, 37.64], [-2.15, 9.25, 37.66], [-1.32, 6.28, 37.65], [0.58, 4.39, 37.66], [3.55, 3.55, 37.65], [-1.13, 4.57, 36.35], [-6.13, 7.16, 36.35], [2.06, 3.97, 36.46], [-1.74, 7.78, 36.46], [-3.9, 7.49, 36.31], [-1.46, 2.34, 36.31], [1.79, 1.8, 36.31], [-3.36, 4.24, 36.31], [-1.48, 6.11, 34.89], [3.72, 3.72, 34.88], [0.41, 4.22, 34.89], [-1.98, 9.42, 34.89], [0.17, 2.07, 34.79], [-3.63, 5.87, 34.78], [-4.22, 9.08, 34.81], [0.75, 6.46, 34.81], [-1.09, 4.61, 33.36], [-6.17, 7.13, 33.35], [-3.97, 7.42, 33.38], [-3.29, 4.32, 33.38], [-1.38, 2.41, 33.38], [1.72, 1.74, 33.38], [0.78, 6.49, 31.94], [-4.25, 9.05, 31.93], [0.17, 2.07, 31.87], [-3.63, 5.87, 31.87], [-2.01, 9.37, 31.86], [0.47, 4.25, 31.86], [3.66, 3.69, 31.86], [-1.45, 6.17, 31.86], [-3.36, 4.26, 30.46], [1.77, 1.8, 30.47], [-1.44, 2.34, 30.47], [-3.89, 7.48, 30.47], [2.06, 3.97, 30.47], [-1.72, 7.77, 30.47], [-6.13, 7.17, 30.39], [-1.13, 4.57, 30.39], [0.81, 6.49, 28.95], [-4.25, 9.03, 28.97], [-2.07, 9.33, 28.99], [-1.37, 6.2, 28.98], [0.5, 4.32, 28.97], [-3.96, 11.22, 28.99], [-1.16, 4.56, 27.48], [-6.11, 7.19, 27.52], [2.08, 3.94, 27.53], [-1.68, 7.78, 27.5], [-3.88, 7.53, 27.42], [-1.5, 2.32, 27.38], [-5.76, 9.39, 27.33], [-3.34, 4.2, 27.34], [-1.53, 6.21, 26.11], [3.67, 3.79, 26.14], [0.52, 4.19, 26.14], [-1.91, 9.38, 26.12], [0.12, 2.01, 26.22], [-3.65, 5.94, 26.21], [-3.94, 9.28, 26.0], [0.55, 6.27, 25.94]], "relaxed_positions_A": [[1.89, 1.9, 7.14], [-0.21, 1.9, 7.34], [0.2, 5.7, 7.33], [3.8, 3.8, 8.72], [-0.0, 3.8, 8.72], [1.9, 3.78, 10.08], [-1.9, 3.82, 10.08], [1.9, 1.9, 11.44], [-1.9, 1.9, 11.42], [0.0, 1.9, 12.76], [0.0, 5.7, 12.76], [-3.8, 3.8, 14.1], [0.0, 3.8, 14.1], [1.9, 3.8, 15.44], [-1.9, 3.8, 15.44], [1.9, 1.9, 16.79], [-1.9, 1.9, 16.79], [0.0, 1.9, 18.13], [0.0, 5.7, 18.13], [-3.78, 3.79, 19.48], [-0.02, 3.8, 19.46], [1.9, 3.81, 20.77], [-1.88, 3.78, 20.84], [-1.9, 5.71, 22.15], [1.92, 5.62, 22.2], [0.01, 1.94, 23.57], [0.01, 5.78, 23.48], [-0.99, 3.92, 24.54], [-1.9, 5.7, 7.14], [-4.01, 5.7, 7.34], [-3.59, 9.5, 7.33], [-0.0, 7.6, 8.72], [-3.8, 7.6, 8.72], [-1.9, 7.58, 10.08], [-5.7, 7.61, 10.08], [-1.9, 5.7, 11.44], [-5.7, 5.7, 11.42], [-3.8, 5.7, 12.76], [-3.8, 9.49, 12.76], [-7.6, 7.6, 14.1], [-3.8, 7.6, 14.1], [-1.9, 7.6, 15.44], [-5.7, 7.6, 15.44], [-1.9, 5.7, 16.79], [-5.7, 5.7, 16.79], [-3.8, 5.7, 18.13], [-3.8, 9.49, 18.13], [-7.58, 7.59, 19.47], [-3.81, 7.6, 19.46], [-1.91, 7.6, 20.8], [-5.69, 7.6, 20.83], [1.83, 1.95, 22.15], [-1.91, 9.48, 22.17], [-3.79, 5.42, 23.52], [-3.84, 9.73, 23.44], [-4.0, 7.57, 24.04], [0.65, 6.36, 37.65], [-4.12, 9.18, 37.65], [-2.14, 9.25, 37.67], [-1.31, 6.28, 37.66], [0.59, 4.39, 37.67], [3.56, 3.55, 37.66], [-1.12, 4.57, 36.36], [-6.13, 7.16, 36.36], [2.07, 3.97, 36.47], [-1.73, 7.78, 36.47], [-3.9, 7.49, 36.32], [-1.45, 2.34, 36.32], [1.8, 1.8, 36.32], [-3.35, 4.24, 36.32], [-1.48, 6.11, 34.9], [3.73, 3.72, 34.89], [0.42, 4.22, 34.9], [-1.97, 9.42, 34.9], [0.18, 2.07, 34.8], [-3.63, 5.87, 34.79], [-4.21, 9.08, 34.82], [0.76, 6.46, 34.82], [-1.08, 4.61, 33.37], [-6.16, 7.13, 33.36], [-3.96, 7.42, 33.39], [-3.29, 4.32, 33.39], [-1.37, 2.41, 33.39], [1.73, 1.74, 33.39], [0.79, 6.49, 31.95], [-4.24, 9.05, 31.94], [0.18, 2.07, 31.88], [-3.62, 5.87, 31.88], [-2.0, 9.37, 31.87], [0.48, 4.25, 31.87], [3.66, 3.69, 31.87], [-1.45, 6.17, 31.87], [-3.36, 4.26, 30.46], [1.78, 1.81, 30.47], [-1.43, 2.33, 30.47], [-3.88, 7.47, 30.47], [2.08, 3.98, 30.47], [-1.72, 7.78, 30.44], [-6.12, 7.17, 30.4], [-1.13, 4.57, 30.38], [0.81, 6.48, 28.96], [-4.25, 9.04, 28.98], [-2.08, 9.3, 28.99], [-1.39, 6.22, 28.96], [0.53, 4.3, 28.97], [-3.98, 11.22, 28.98], [-1.16, 4.53, 27.49], [-6.1, 7.2, 27.54], [2.05, 3.86, 27.42], [-1.64, 7.7, 27.39], [-3.88, 7.54, 27.43], [-1.5, 2.29, 27.41], [-5.83, 9.35, 27.35], [-3.3, 4.21, 27.38], [-1.56, 6.1, 26.0], [3.71, 3.75, 26.09], [0.5, 4.16, 26.16], [-1.91, 9.37, 26.18], [0.05, 1.94, 26.16], [-3.61, 5.96, 26.18], [-3.96, 9.26, 26.03], [0.51, 6.34, 25.96]], "largest_force_eV_per_A": 0.086}, "notes_on_the_results": {"warnings": ["ZnS's bare levels, and so the dipole, are those of its partly filled plane, and may be far from a real surface's. So may the line-up, where the crystals hardly bond."]}, "run_times": ["structure search with the learned potential PET-MAD and D3 (122 atoms): 279 s on 16 vCPUs (Intel Xeon).", "r²SCAN+rVV10 potentials and edges of a bulk crystal in our DFT code (2 atoms): 4 s on 16 vCPUs (AMD EPYC).", "HSE06 band edges of a bulk crystal in our DFT code (2 atoms): 9 s on 16 vCPUs (Intel Xeon).", "r²SCAN+rVV10 relaxation of a slab in our DFT code, 7 runs (56 to 122 atoms): 53 to 686 s each on 16 vCPUs (Intel Xeon).", "r²SCAN+rVV10 single point of a slab in our DFT code, 7 runs (56 to 122 atoms): 62 to 564 s each on 16 vCPUs (Intel Xeon)."]}